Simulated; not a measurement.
{"subject": "Segregation of Ar to the Σ5 (310)[001] symmetric tilt boundary of Cu (fcc)", "series": ["Guests at the Σ5 (310)[001] symmetric tilt boundary of Cu (fcc), in which the guest changes", "Ar at the grain boundaries of Cu (fcc), in which the boundary changes", "Ar at the Σ5 (310)[001] symmetric tilt boundary of fcc metals, in which the host changes"], "method": "Plane-wave PAW r²SCAN, at a cutoff of 450 eV, with no spin–orbit coupling, zero-point energy or entropy. The periodic cell has 160 sites and one guest for every 0.81 nm² of the boundary, 9.1 Å from its images. Its size is fixed, and its second boundary, whose atoms are held, is 11.6 Å away. The learned potential PET-MAD proposed forms at the boundary from 54 starts. r²SCAN relaxed 6 of those forms, mostly the likeliest to be lowest. The perfect crystal, in a cell of 108 sites, was searched likewise. The starts had the guest both on sites and in holes, and an atom that it replaces goes to the perfect crystal. A guest beside a vacancy wasn't tried, and a large one may lie lower there. Relaxations ran to 0.015 eV/Å, looser than the program's default, on 4 k-points with a Gaussian smearing of 0.25 eV. Each energy is a single point on 32 k-points, at a smearing of 0.15 eV, with a search for lower electronic states, extrapolated to no smearing. In those the program solves a few k-points and interpolates to the rest, which isn't its default, and the search's trials take a coarser mesh. The other cells' meshes are about as dense. The other methods are such single points on r²SCAN's lowest structures, scaled to their own volume of Cu: PBEsol (360 eV, lengths × 0.9964) and RPBE (360 eV, lengths × 1.0269). Neighbours are an element's atoms up to 1.25 times as far as its nearest. A segregation energy is a form's energy less that of the guest's lowest form in the perfect crystal, so a negative one means that the boundary binds it. Whether the guest would dissolve or precipitate isn't tested.", "known_errors": "In our tests on 14 cases in metals, twice the area moved the lowest segregation energy by 0.04 eV on average (6% of the mean size, and at most 0.20 eV), and the change in the work of separation by 0.05 eV on average (5% of the mean size, and at most 0.39 eV). Harder searches on other potentials found a form over 0.05 eV lower, in the bulk or at the boundary, in none of 40 random cases, and on the faces in 1 of 40.", "lab_check": "This sort missed its lab check, of segregation energies in metals. Differences between guests' enthalpies in one metal were off by 0.43 eV, or 139% of their measured size. The median of three of our higher-energy boundaries stood for a polycrystal. Ours is the lowest site's energy at 0 K, while a measurement is made hot, and averages over many sites.", "clean_boundary": {"method": "r²SCAN", "crystal": "fcc", "sigma": 5, "disorientation_deg": 36.87, "energy_J_m2": 0.972, "excess_volume_A": 0.33, "work_of_separation_J_m2": 2.82, "roomiest_hole_radius_A": 2.03, "roomiest_hole_radius_in_the_bulk_A": 1.79, "repeat_in_coincidence_cells": 1, "found_by": "A search of 1,189 trials on interatomic potentials, ranked by the learned PET-MAD, varied the grains' slide, the boundary's number of atoms and its repeat, at the crystal's composition. r²SCAN relaxed the lowest candidates, and this is the lowest of those that ended soundly, or the simplest that ties with it."}, "in_the_perfect_crystal": [{"form": "in place of Cu", "r²SCAN": {"site_without_the_guest": {"neighbours": "12 Cu at a mean 2.53 Å", "Voronoi_volume_A3": 11.4}, "guest_to_neighbours_A": {"Cu": [2.67, 2.67, 2.67, 2.67, 2.67, 2.67, 2.67, 2.67, 2.67, 2.67, 2.67, 2.67]}, "guest_Voronoi_volume_A3": 13.5, "largest_move_of_the_host_A": 0.14, "guest_Bader_charge_e": -0.15}}], "at_the_boundary": [{"form": "in place of Cu, on the plane (the roomiest site)", "such_places_per_nm2": 4.95, "r²SCAN": {"site_without_the_guest": {"neighbours": "14 Cu at a mean 2.75 Å", "Voronoi_volume_A3": 14.1}, "guest_to_neighbours_A": {"Cu": [2.69, 2.69, 2.69, 2.69, 2.82, 2.82, 2.93, 2.93, 2.98, 2.99, 2.99, 2.99, 3.1, 3.1]}, "guest_Voronoi_volume_A3": 16.2, "largest_move_of_the_host_A": 0.18, "guest_Bader_charge_e": -0.11, "segregation_energy_eV": -1.7}}, {"form": "in place of Cu, 1.5 Å from the plane", "such_places_per_nm2": 9.89, "r²SCAN": {"site_without_the_guest": {"neighbours": "12 Cu at a mean 2.55 Å", "Voronoi_volume_A3": 11.6}, "guest_off_that_site_A": 1.24, "guest_to_neighbours_A": {"Cu": [2.56, 2.64, 2.64, 2.7, 3.02, 3.02, 3.17, 3.17]}, "guest_Voronoi_volume_A3": 18.5, "largest_move_of_the_host_A": 1.85, "guest_Bader_charge_e": -0.1, "segregation_energy_eV": -1.43}}, {"form": "in place of Cu, 1.1 Å from the plane", "such_places_per_nm2": 9.89, "r²SCAN": {"site_without_the_guest": {"neighbours": "10 Cu at a mean 2.49 Å", "Voronoi_volume_A3": 11.9}, "guest_off_that_site_A": 0.38, "guest_to_neighbours_A": {"Cu": [2.28, 2.55, 2.71, 2.72, 2.79, 2.79]}, "guest_Voronoi_volume_A3": 15.8, "largest_move_of_the_host_A": 0.45, "guest_Bader_charge_e": -0.13, "segregation_energy_eV": -1.41}}, {"form": "in place of Cu, on the plane (the tightest site)", "such_places_per_nm2": 4.95, "r²SCAN": {"site_without_the_guest": {"neighbours": "10 Cu at a mean 2.47 Å", "Voronoi_volume_A3": 11.4}, "guest_to_neighbours_A": {"Cu": [2.55, 2.55, 2.67, 2.67, 2.67, 2.67, 2.78, 2.78, 2.91, 2.91]}, "guest_Voronoi_volume_A3": 15.1, "largest_move_of_the_host_A": 0.45, "guest_Bader_charge_e": -0.14, "segregation_energy_eV": -0.95}}, {"form": "near a site of Cu, whose atom it has pushed into a hole, 0.9 Å from the plane", "such_places_per_nm2": 9.89, "r²SCAN": {"site_without_the_guest": {"neighbours": "10 Cu at a mean 2.49 Å", "Voronoi_volume_A3": 11.9}, "guest_off_that_site_A": 0.92, "guest_to_neighbours_A": {"Cu": [2.41, 2.44, 2.44, 2.53, 2.7, 2.71, 2.9, 3.01]}, "guest_Voronoi_volume_A3": 15.1, "largest_move_of_the_host_but_for_the_pushed_atom_A": 0.72, "guest_Bader_charge_e": -0.13, "segregation_energy_eV": -0.91}}, {"form": "in place of Cu, 1.6 Å from the plane", "such_places_per_nm2": 9.89, "r²SCAN": {"site_without_the_guest": {"neighbours": "11 Cu at a mean 2.54 Å", "Voronoi_volume_A3": 12.2}, "guest_off_that_site_A": 0.4, "guest_to_neighbours_A": {"Cu": [2.48, 2.49, 2.72, 2.72, 2.8, 2.81, 2.82, 2.87, 2.9, 2.91, 2.98, 3.06]}, "guest_Voronoi_volume_A3": 15.3, "largest_move_of_the_host_A": 0.38, "guest_Bader_charge_e": -0.12, "segregation_energy_eV": -0.88}}], "lowest_form": {"segregation_energy_eV": {"r²SCAN": -1.7, "PBEsol": -1.62, "RPBE": -1.54}, "agreement": "The methods agree on the sign. In r²SCAN, PBEsol and RPBE the boundary binds the guest. They span 0.16 eV, or 9% of the largest."}, "cohesion": {"method": "The cell is parted at the weakest cut that was found for the clean boundary (others may be as weak) by 13 Å of vacuum, with a dipole correction, and relaxed. The change in the work of separation is the guest's energy on the faces less that in its lowest form at the boundary (Rice and Wang's measure), so a positive one strengthens it and a negative one embrittles it. This is ideal brittle parting, with no plasticity, and it matters only as far as the guest gathers there. r²SCAN relaxed 12 of the potential's forms on the faces.", "lab_check": "This sort passed its lab check, of the sign of a guest's effect on cohesion in metals. Most of those measurements are loose, and the size of the change is unchecked.", "with_the_guest_in_its_lowest_form_on_or_just_under_either_face": {"form": "added, 3.0 Å beyond the outermost plane of a face", "r²SCAN": {"guest_to_neighbours_A": {"Cu": [3.03]}, "largest_move_of_the_host_A": 0.04, "guest_Bader_charge_e": -0.01, "change_in_work_function_eV": -0.17, "segregation_energy_eV": -6.05}, "change_in_work_of_separation_eV_per_guest": {"r²SCAN": -4.35, "PBEsol": -4.23, "RPBE": -4.19}, "at_this_coverage": {"r²SCAN": {"J_m2": -0.86, "percent_of_the_clean_work": -30.6}}, "agreement": "The methods agree on the sign. In r²SCAN, PBEsol and RPBE it lowers the work of separation of the boundary. They span 0.16 eV, or 4% of the largest."}, "with_the_guest_left_where_that_cut_finds_it": {"form": "2.4 Å beyond the outermost plane of a face, with one Cu site left empty 3.0 Å away", "r²SCAN": {"site_without_the_guest": {"neighbours": "8 Cu at a mean 2.49 Å"}, "guest_off_that_site_A": 2.97, "guest_to_neighbours_A": {"Cu": [3.74, 3.75, 4.04, 4.05, 4.6, 4.61, 4.65]}, "largest_move_of_the_host_A": 0.05, "guest_Bader_charge_e": -0.03, "change_in_work_function_eV": -0.13, "segregation_energy_eV": -5.5}, "change_in_work_of_separation_eV_per_guest": {"r²SCAN": -3.8, "PBEsol": -3.63, "RPBE": -3.77}, "at_this_coverage": {"r²SCAN": {"J_m2": -0.75, "percent_of_the_clean_work": -26.7}}, "agreement": "The methods agree on the sign. In r²SCAN, PBEsol and RPBE it lowers the work of this parting, which isn't the easiest. They span 0.17 eV, or 4% of the largest."}}, "structure": {"about": "The lowest form at the boundary, relaxed in r²SCAN, in Å, from the guest outwards. The boundary is normal to z.", "cell": [[7.151, 5.654, 0.0], [-7.151, 5.654, 0.0], [0.0, 0.0, 23.268]], "atoms": "Ar 0.00 0.00 0.00; Cu -1.94 1.42 1.19; Cu 1.95 1.42 1.20; Cu 1.96 1.42 -1.19; Cu -1.95 1.42 -1.20; Cu -1.82 -2.16 0.00; Cu 1.82 -2.16 0.00; Cu 0.00 0.85 2.80; Cu 0.00 0.84 -2.80; Cu -1.84 -0.88 2.18; Cu 1.84 -0.88 2.18; Cu 1.84 -0.88 -2.18; Cu -1.84 -0.88 -2.18; Cu 0.00 -2.65 1.62; Cu 0.00 -2.65 -1.62; Cu 0.00 3.07 -1.58; Cu 0.00 3.08 1.58; Cu -3.58 -0.26 -0.01; Cu 3.58 -0.26 0.01; Cu -1.79 3.59 0.00; Cu 1.80 3.59 0.00; Cu 0.00 -1.44 3.83; Cu 0.00 -1.44 -3.84; Cu -1.79 2.53 3.34; Cu 1.79 2.53 -3.34; Cu -1.79 2.53 -3.34; Cu 1.79 2.53 3.34; Cu -3.61 0.78 2.77; Cu 3.61 0.78 2.77; Cu -3.61 0.78 -2.78; Cu 3.61 0.78 -2.77; Cu -3.55 -2.53 1.61; Cu -3.55 -2.53 -1.62; Cu 3.56 -2.53 1.61; Cu 3.55 -2.53 -1.62; Cu -1.79 0.24 4.43; Cu 1.80 0.25 4.43; Cu -1.79 0.25 -4.43; Cu 1.80 0.25 -4.43; Cu -1.78 -3.14 3.32; Cu 1.79 -3.14 3.32; Cu -1.78 -3.14 -3.32; Cu 1.78 -3.14 -3.32; Cu 0.00 1.95 5.03; Cu 0.00 1.95 -5.04; Cu 0.00 5.41 0.00; Cu -3.59 -1.46 3.89; Cu 3.60 -1.46 3.89; Cu -3.59 -1.46 -3.89; Cu 3.60 -1.46 -3.89; Cu 0.00 -4.90 2.73; Cu 0.00 -4.90 -2.74; Cu -5.35 1.32 1.16; Cu -5.35 1.32 -1.16; Cu 5.36 1.32 1.16; Cu 5.36 1.32 -1.16; Cu 0.00 4.19 3.87; Cu 0.00 4.19 -3.87; Cu -5.37 -0.89 2.13; Cu -5.37 -0.89 -2.13; Cu 5.38 -0.89 2.13; Cu 5.38 -0.89 -2.13; Cu 0.00 -0.33 6.11; Cu 0.00 -0.33 -6.12; Cu -1.78 -2.01 5.56; Cu 1.78 -2.01 5.56; Cu -1.78 -2.01 -5.56; Cu 1.78 -2.01 -5.56; Cu 0.00 -3.71 4.99; Cu 0.00 -3.71 -5.00; Cu -3.58 1.94 5.01; Cu 3.59 1.94 5.01; Cu 3.59 1.94 -5.01; Cu -3.59 1.94 -5.01; Cu -1.78 3.64 5.58; Cu -1.78 3.64 -5.58; Cu 1.79 3.64 5.58; Cu 1.79 3.64 -5.58; Cu -5.38 0.24 4.43; Cu 5.38 0.23 4.43; Cu -5.38 0.23 -4.43; Cu 5.38 0.23 -4.43; Cu -1.79 1.37 6.69; Cu 1.79 1.37 6.69; Cu -1.79 1.37 -6.69; Cu 1.79 1.37 -6.69; Cu -3.58 -0.32 6.12; Cu 3.58 -0.32 6.12; Cu -3.58 -0.32 -6.12; Cu 3.58 -0.32 -6.12; Cu 0.00 -2.58 7.26; Cu 0.00 -2.58 -7.26; Cu 0.00 3.08 7.28; Cu 0.00 3.07 -7.28; Cu 1.79 -0.89 7.82; Cu -1.79 -0.89 7.82; Cu -1.79 -0.89 -7.82; Cu 1.79 -0.89 -7.82; Cu 0.00 5.33 6.12; Cu 0.00 5.32 -6.13; Cu 0.00 0.79 8.35; Cu 0.00 0.79 -8.36; Cu -3.57 -2.58 7.26; Cu 3.57 -2.58 7.26; Cu -3.57 -2.58 -7.27; Cu 3.57 -2.58 -7.27; Cu -5.37 1.38 6.68; Cu 5.37 1.38 6.68; Cu -5.37 1.38 -6.69; Cu 5.37 1.38 -6.69; Cu 3.58 0.79 8.35; Cu -3.58 0.79 8.36; Cu 3.58 0.79 -8.36; Cu -3.58 0.79 -8.36; Cu -1.79 2.53 8.94; Cu 1.79 2.53 8.94; Cu 1.79 2.53 -8.94; Cu -1.79 2.53 -8.95; Cu -5.36 -0.89 7.82; Cu 5.36 -0.89 7.82; Cu -5.36 -0.89 -7.82; Cu 5.36 -0.89 -7.83; Cu -1.79 -3.12 8.94; Cu 1.79 -3.12 8.94; Cu 1.79 -3.12 -8.94; Cu -1.79 -3.12 -8.94; Cu 0.00 -1.46 9.54; Cu 0.00 -1.46 -9.54; Cu 0.00 -4.86 8.36; Cu 0.00 -4.86 -8.36; Cu 1.79 0.24 10.07; Cu -1.79 0.24 10.07; Cu 1.79 0.24 -10.07; Cu -1.79 0.24 -10.07; Cu 3.57 -1.46 9.54; Cu -3.57 -1.46 9.54; Cu -3.57 -1.46 -9.55; Cu 3.57 -1.46 -9.55; Cu 0.00 4.19 9.54; Cu 0.00 4.19 -9.55; Cu 0.00 1.97 10.49; Cu 0.00 1.97 -10.49; Cu 0.00 -3.69 10.49; Cu 0.00 -3.69 -10.49; Cu 3.58 1.97 10.49; Cu -3.58 1.97 10.49; Cu 3.58 1.97 -10.49; Cu -3.58 1.97 -10.49; Cu 5.36 0.24 10.07; Cu -5.36 0.24 10.07; Cu 5.36 0.24 -10.07; Cu -5.36 0.24 -10.07; Cu 0.00 -0.27 11.63; Cu 1.79 -2.10 11.63; Cu -1.79 -2.10 11.63; Cu 3.58 -0.27 11.63; Cu -3.58 -0.27 11.63; Cu 1.79 3.55 11.63; Cu -1.79 3.55 11.63; Cu 0.00 5.39 11.63"}, "run_times": ["relaxations with the learned potential PET-MAD, which propose the guest's sites, 3 runs (108 to 160 atoms): 138 to 484 s each on 16 vCPUs (AMD EPYC, Intel Xeon).", "r²SCAN relaxation, 14 runs (108 to 161 atoms): 95 to 1,973 s each on 8 vCPUs (AMD EPYC, AMD EPYC 9755, Intel Xeon).", "r²SCAN single point, with a search for lower electronic states, in the DFT code, 8 runs (108 to 161 atoms): 354 to 2,502 s each on 16 vCPUs (AMD EPYC, Intel Xeon).", "PBEsol stresses of the perfect crystal, for its lattice, in the DFT code (1 atoms): 4 s on 16 vCPUs (AMD EPYC).", "PBEsol single point, with a search for lower electronic states, in the DFT code, 2 runs (108 atoms): 319 to 572 s each on 8 vCPUs (AMD EPYC, AMD EPYC 9755).", "RPBE stresses of the perfect crystal, for its lattice, in the DFT code (1 atoms): 5 s on 16 vCPUs (AMD EPYC).", "RPBE single point, with a search for lower electronic states, in the DFT code, 2 runs (108 atoms): 466 to 869 s each on 8 vCPUs (AMD EPYC, Intel Xeon).", "r²SCAN single point, with a search for lower electronic states, in the DFT code, 2 runs (160 atoms): 67 to 87 s each on one H200.", "PBEsol single point, with a search for lower electronic states, in the DFT code, 2 runs (160 atoms): 700 to 970 s each on 16 vCPUs (AMD EPYC, Intel Xeon).", "PBEsol single point, with a search for lower electronic states, in the DFT code, 3 runs (160 to 161 atoms): 26 to 31 s each on one H100.", "RPBE single point, with a search for lower electronic states, in the DFT code, 2 runs (160 atoms): 676 to 917 s each on 16 vCPUs (AMD EPYC).", "RPBE single point, with a search for lower electronic states, in the DFT code (160 atoms): 26 s on one H200.", "r²SCAN relaxation, 5 runs (160 to 161 atoms): 147 to 1,357 s each on 16 vCPUs (AMD EPYC, Intel Xeon).", "r²SCAN relaxation, 9 runs (160 to 161 atoms): 10 to 39 s each on one H100.", "r²SCAN single point, with a search for lower electronic states, in the DFT code, 3 runs (160 to 161 atoms): 71 to 74 s each on one H100.", "RPBE single point, with a search for lower electronic states, in the DFT code, 2 runs (160 to 161 atoms): 33 to 36 s each on one H100."]}